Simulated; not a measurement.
{"formula": "ZrMnSb", "space_group": "Pnma", "property": "magnetic ground state among collinear orders", "method": {"name": "r²SCAN", "program": "dft", "known_error": "On metals of V to Ni other than oxides and halides in our tests, it told rightly whether a magnet has a net moment or is an antiferromagnet in 82 of 96, made strong magnets' net moments 14% too large on average, and gave moments to 13 of 22 that have no magnetic order. Its competing phases and elements may have used any of our builds. Put on one zero, their energies agreed within 0.13 meV per atom in nine of ten, but about one magnetic run in fifty ended in another state."}, "notes": ["The moments are spins alone, and a site's is that within a sphere whose radius is about 0.4 of its atom's shortest bond.", "The values with spin–orbit coupling rest on a further run, with no atom moved and the spins started along c. All the others leave it out.", "Plain r²SCAN's moments in the antiferromagnetic metals that we tested were about right where the measured ones are large, but 1 to 2 μB too high where those are about 2 μB or less. Plain r²SCAN also gives moments, small or large, to many metals that have no magnetic order.", "r²SCAN's large moments on Mn made several metals' volumes over 5% too large in our tests."], "caution": "Some of these results are doubtful; see the notes after them.", "structure": {"cell": {"a": 7.057, "b": 4.067, "c": 8.255}, "sites": [["Zr", "4c", 0.0344, 0.25, 0.1705], ["Mn", "4c", 0.1363, 0.25, 0.5594], ["Sb", "4c", 0.2606, 0.25, 0.8674]], "relaxed_in": "r²SCAN", "starting_structure": "a guess, made by putting other elements into another crystal's structure, and relaxing or resizing it with learned potentials"}, "values": {"magnetic_order": "antiferromagnetic", "kind_of_order_is_decided_in_this_method": true, "net_moment_μB_per_formula_unit": 0.0, "site_moments_μB": {"Mn": [3.58, -3.58]}, "with_spin_orbit": {"sizes_of_spin_moments_μB": {"Mn": 3.58}}, "without_it_on_the_same_k_points": {"sizes_of_spin_moments_μB": {"Mn": 3.58}}, "list_of_orders": [{"order": "the ground state's order (spins opposed in none of the Mn–Mn pairs at 2.96 Å and all at 4.68 Å)", "energy_meV_per_magnetic_atom": -4.0}, {"order": "parallel spins", "energy_meV_per_magnetic_atom": 0}, {"order": "spins opposed in none of the Mn–Mn pairs at 2.96 Å and half at 4.68 Å", "energy_meV_per_magnetic_atom": 3.0}, {"order": "spins opposed in half of the Mn–Mn pairs at 2.96 Å and half at 4.68 Å", "energy_meV_per_magnetic_atom": 14.9}, {"order": "spins opposed in all of the Mn–Mn pairs at 2.96 Å and half at 4.68 Å", "energy_meV_per_magnetic_atom": 29}]}, "ground_state": {"method": "r²SCAN", "program": "dft", "energy_above_hull_meV_per_atom": 14}, "notes_on_the_results": {"notes": ["By their coarse meshes of k-points, the list's energies can be several meV off.", "Spins are parallel out to 4.07 Å, and opposed in all of the Mn–Mn pairs at 4.73 Å and in all at 4.87 Å. The spins form (100) layers 1.6 to 1.9 Å apart, two up and two down.", "This is the lowest state found from 14 collinear starts. The list's distances and energies, per Mn, are from rougher runs with fewer k-points, on the structure relaxed from parallel spins. With the two compared states relaxed and with the full k-points, this state lies 40 meV per Mn below parallel spins. The list leaves out further states, from +41 up.", "This order ends lower than in the list, after a relaxation that shifts atoms by up to 0.15 Å."]}}